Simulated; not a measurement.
{"material": "Pmn2₁ Cu₃AsS₄(110) on 4H SiC(10-10)", "family": "junctions of semiconductors and insulators", "design": {"substrate": "SiC 4H", "film": "Cu3AsS4", "fit": 1}, "method": "One abrupt interface between two stoichiometric slabs in vacuum, at 0 K, with the film strained to the substrate. Indices are on the axes of each space group's standard setting. Each crystal was relaxed beforehand in r²SCAN+rVV10 in VASP. The learned potential PET-MAD ranked its faces and endings, and with D3 chose the arrangement, and but for magnetic metals and some other magnets set the film's thinning and inner displacements and each slab's far face, which DFT holds as they are. r²SCAN+rVV10 in our DFT code (PAW, 480 eV, dipole correction) relaxed up to 6 Å on each side of the interface, and the same atoms of each slab alone, for up to three pairs of endings. The values are those of the pair with the highest work of separation less the cost of its two cuts, which is the potential's less what the bare slabs gain in DFT. Band edges are those of the unstrained bulk crystals in HSE06, plus any spin–orbit shift from r²SCAN in VASP, lined up by the atoms' potentials in each slab's middle, and followed to the interface along any field there.", "check_against_measurements": {"summary": "The valence offsets were compared with published measurements on 103 pairs, whatever face was measured, and the conduction offsets on 40, many of them derived from measured gaps. They were 0.91 and 0.93 eV off (root mean square). Half of the valence offsets were within 0.38 eV, but 19 missed by over 1 eV, and the worst by 3.9 eV. Sorted afterwards, those with a face that is said to be made neutral by a partly filled plane, or with a warning of a field, did no better than predicting no change, and those with a gap of over 6 eV were about 1.2 eV off. The work and the dipole are unchecked. About a fifth of the library was added after this comparison: most of its magnets, ordered alloys and semimetals, every crystal of over 24 atoms, and those with Pr, Nd or a noble gas.", "properties": {"valence offset": {"bar": "missed, with a mean error in a change of 0.92 eV, against a bar of 0.35 and 1.76 for predicting no change", "least_change_taken_as_resolved": "0.95 eV"}, "conduction offset": {"bar": "missed, with a mean error in a change of 0.70 eV, against a bar of 0.35 and 1.42 for predicting no change", "least_change_taken_as_resolved": "0.95 eV"}}}, "warnings": ["Nothing tests how far the two crystals would react in time, or whether this interface could be grown. Other faces, endings or oxygen contents can give very different values."], "caution": "Some of these results are doubtful; see the notes after them.", "substrate": {"formula": "SiC", "space_group": "P6_3mc (4H)", "lattice_lengths_A": [3.074, 3.074, 10.063], "face": "(10-10)", "cells_in_the_ending": 1, "outer_planes_before_relaxing": "SiC, Si₂C₂ at 0.9 Å, SiC at 1.8 Å, SiC at 2.7 Å", "on_the_relaxed_bare_face": "each element's outermost atom lies at a depth of 0.0 Å for C and 0.1 Å for Si", "hse06_gap_eV": 3.14, "r2scan_rvv10_gap_without_spin_orbit_coupling_eV": 2.57, "spin_orbit_coupling_included": false, "bare_ionisation_energy_eV": 6.4, "bare_electron_affinity_eV": 3.25}, "film": {"formula": "Cu3AsS4", "space_group": "Pmn2_1", "lattice_lengths_A": [7.335, 6.383, 6.107], "face": "(110)", "cells_in_the_ending": 1, "outer_planes_before_relaxing": "CuS, CuS at 0.4 Å, CuS at 1.2 Å, AsS at 1.6 Å", "on_the_relaxed_bare_face": "each element's outermost atom lies at a depth of 0.0 Å for S, 0.7 Å for Cu and 1.6 Å for As", "note": "The lattice lengths are the unstrained crystal's, and the bare levels the strained film's.", "hse06_gap_eV": 0.97, "r2scan_rvv10_gap_without_spin_orbit_coupling_eV": 0.2, "spin_orbit_coupling_included": true, "bare_ionisation_energy_eV": 5.52, "bare_electron_affinity_eV": 4.55}, "fit": "1 cell of Cu₃AsS₄(110) on 2 of SiC(10-10), with [001] along [1-210], in 61.9 Å² and 192 atoms; the film is strained by +3.5% and +0.7% in the plane and −2.0% along its normal", "values": {"valence_offset_eV": 0.89, "conduction_offset_eV": -1.28, "work_of_separation_J_per_m2": 2.04, "shortest_distance_across_A": 1.87, "interface_dipole_eV": 0.01, "alignment": "straddling (type I), with the lower conduction edge in Cu₃AsS₄ and the higher valence edge in Cu₃AsS₄"}, "standard_errors": {}, "definitions": {"valence_offset_eV": "The film's valence edge less the substrate's.", "conduction_offset_eV": "The film's conduction edge less the substrate's.", "work_of_separation_J_per_m2": "The energy to part the interface into two relaxed slabs, with the film still strained.", "shortest_distance_across_A": "The shortest distance between an atom of the substrate and one of the film.", "interface_dipole_eV": "How far joining raises the film's levels against the substrate's, from where a common vacuum level puts them."}, "search": ["the learned potential PET-MAD, with D3's dispersion, relaxed 32 placings, and has a work of separation of 2.21 J/m² for this one", "SiC ends, before relaxing and in one cell of its face, in SiC, Si₂C₂ at 0.9 Å, SiC at 1.8 Å, SiC at 2.7 Å", "Cu₃AsS₄ ends, before relaxing and in one cell of its face, in CuS, CuS at 0.4 Å, CuS at 1.2 Å, AsS at 1.6 Å"], "other_endings": [], "bonding": "shortest distance across 1.87 Å (S–C, the film's atom first); contacts within 1.17 times their covalent radii and 0.7 Å of both atoms' shortest: S–C 3.2 per nm² at 1.87–1.89 Å, Cu–C 3.2 per nm² at 1.97–2.06 Å, S–Si 3.2 per nm² at 2.12–2.32 Å, Cu–Si 3.2 per nm² at 2.25–2.43 Å", "structure": {"cell_A": [[6.148, 0.0, 0.0], [0.0, 10.063, 0.0], [0.0, 0.0, 56.0]], "symbols": "Si C Si Si C C Si C Si C Si Si C C Si C Si C Si Si C C Si C Si C Si Si C C Si C Si C Si Si C C Si C Si C Si Si C C Si C Si C Si Si C C Si C Si C Si Si C C Si C Si C Si Si C C Si C Si C Si Si C C Si C Si C Si Si C C Si C Si C Si Si C C Si C Si C Si Si C C Si C Si C Si Si C C Si C Cu S S Cu Cu S As S S As S Cu Cu S S Cu Cu S S Cu Cu S As S S As S Cu Cu S S Cu Cu S S Cu Cu S As S S As S Cu Cu S S Cu Cu S S Cu Cu S As S S As S Cu Cu S S Cu Cu S S Cu Cu S As S S As S Cu Cu S S Cu", "substrate_atoms": 112, "positions_from_the_learned_potential_A": [[1.54, 2.4, 7.38], [1.54, 0.69, 7.31], [3.07, 9.98, 7.92], [3.07, 5.07, 8.23], [3.07, 8.19, 8.16], [3.07, 3.26, 7.93], [1.54, 7.62, 8.9], [1.54, 5.69, 8.97], [0.0, 2.47, 9.88], [6.15, 0.63, 9.84], [1.54, 0.0, 10.71], [1.54, 5.05, 10.77], [1.54, 8.18, 10.75], [1.54, 3.17, 10.7], [3.07, 7.58, 11.61], [3.07, 5.66, 11.62], [1.54, 2.52, 12.51], [1.54, 0.62, 12.51], [3.07, 0.0, 13.39], [3.07, 5.03, 13.39], [3.07, 8.18, 13.39], [3.07, 3.15, 13.39], [1.54, 7.55, 14.28], [1.54, 5.66, 14.28], [0.0, 2.52, 15.17], [0.0, 0.62, 15.17], [1.54, 0.0, 16.06], [1.54, 5.03, 16.06], [1.54, 8.18, 16.06], [1.54, 3.15, 16.06], [3.07, 7.55, 16.94], [3.07, 5.66, 16.94], [1.54, 2.52, 17.83], [1.54, 0.62, 17.83], [3.07, 0.0, 18.72], [3.07, 5.03, 18.72], [3.07, 8.18, 18.72], [3.07, 3.15, 18.72], [1.54, 7.55, 19.6], [1.54, 5.66, 19.6], [6.14, 2.53, 20.49], [0.0, 0.63, 20.48], [1.54, 0.0, 21.35], [1.54, 5.04, 21.4], [1.53, 8.17, 21.38], [1.53, 3.16, 21.35], [3.08, 7.52, 22.24], [3.09, 5.65, 22.3], [1.58, 2.55, 23.11], [1.57, 0.65, 23.1], [0.02, 0.15, 23.97], [0.01, 4.99, 24.15], [0.01, 8.31, 24.14], [6.13, 3.07, 24.01], [1.55, 7.48, 24.77], [1.53, 5.69, 24.87], [4.61, 2.4, 7.38], [4.61, 0.69, 7.31], [6.15, 9.98, 7.92], [6.15, 5.07, 8.23], [6.15, 8.19, 8.16], [6.15, 3.26, 7.93], [4.61, 7.62, 8.9], [4.61, 5.69, 8.97], [3.07, 2.47, 9.88], [3.07, 0.63, 9.84], [4.61, 0.0, 10.71], [4.61, 5.05, 10.77], [4.61, 8.18, 10.75], [4.61, 3.17, 10.7], [6.15, 7.58, 11.61], [6.15, 5.66, 11.62], [4.61, 2.52, 12.51], [4.61, 0.62, 12.51], [6.15, 0.0, 13.39], [6.15, 5.03, 13.39], [6.15, 8.18, 13.39], [6.15, 3.15, 13.39], [4.61, 7.55, 14.28], [4.61, 5.66, 14.28], [3.07, 2.52, 15.17], [3.07, 0.62, 15.17], [4.61, 0.0, 16.06], [4.61, 5.03, 16.06], [4.61, 8.18, 16.06], [4.61, 3.15, 16.06], [6.15, 7.55, 16.94], [6.15, 5.66, 16.94], [4.61, 2.52, 17.83], [4.61, 0.62, 17.83], [6.15, 0.0, 18.72], [6.15, 5.03, 18.72], [6.15, 8.18, 18.72], [6.15, 3.15, 18.72], [4.61, 7.55, 19.6], [4.61, 5.66, 19.6], [3.07, 2.53, 20.48], [3.08, 0.63, 20.48], [4.61, 0.01, 21.36], [4.61, 5.03, 21.39], [4.62, 8.18, 21.39], [4.6, 3.15, 21.37], [0.0, 7.56, 22.29], [6.13, 5.64, 22.33], [4.54, 2.53, 23.16], [4.6, 0.64, 23.12], [3.07, 10.05, 23.99], [3.07, 5.0, 24.12], [3.08, 8.18, 23.99], [3.04, 3.17, 24.02], [4.59, 7.63, 24.96], [4.63, 5.71, 25.02], [3.86, 8.13, 48.03], [1.76, 7.8, 48.69], [4.86, 0.04, 48.3], [0.79, 9.57, 47.75], [3.84, 4.41, 46.9], [1.75, 4.38, 47.59], [1.01, 6.42, 47.14], [4.89, 6.33, 47.25], [1.84, 0.86, 46.37], [4.09, 0.73, 46.35], [4.95, 2.8, 45.94], [1.07, 2.97, 45.95], [4.04, 7.21, 45.29], [1.75, 7.2, 45.14], [4.85, 9.33, 44.82], [1.0, 9.36, 44.86], [4.08, 3.62, 43.96], [1.79, 3.64, 43.92], [4.82, 5.77, 43.65], [0.95, 5.74, 43.58], [4.05, 0.03, 42.83], [1.78, 0.05, 42.78], [1.01, 2.16, 42.42], [4.91, 2.11, 42.42], [1.83, 6.55, 41.65], [4.08, 6.5, 41.65], [4.85, 8.61, 41.29], [0.97, 8.64, 41.24], [4.03, 2.93, 40.48], [1.75, 2.89, 40.42], [4.86, 5.04, 40.13], [0.99, 5.05, 40.11], [4.07, 9.34, 39.23], [1.78, 9.35, 39.22], [4.82, 1.44, 38.93], [0.95, 1.4, 38.86], [4.05, 5.76, 38.11], [1.78, 5.78, 38.06], [1.01, 7.89, 37.7], [4.91, 7.84, 37.7], [1.83, 2.22, 36.93], [4.08, 2.16, 36.93], [4.85, 4.27, 36.57], [0.97, 4.3, 36.52], [4.03, 8.66, 35.76], [1.75, 8.61, 35.7], [4.86, 0.7, 35.41], [0.99, 0.71, 35.4], [4.07, 5.0, 34.51], [1.78, 5.02, 34.5], [4.82, 7.16, 34.21], [0.95, 7.13, 34.14], [4.05, 1.42, 33.4], [1.78, 1.44, 33.35], [1.01, 3.55, 32.98], [4.91, 3.5, 32.98], [1.83, 7.94, 32.21], [4.08, 7.89, 32.21], [4.85, 10.0, 31.85], [0.97, 10.03, 31.8], [4.03, 4.33, 31.06], [1.76, 4.28, 31.0], [4.84, 6.39, 30.64], [0.98, 6.43, 30.69], [4.03, 0.85, 29.88], [1.78, 0.7, 29.77], [4.86, 2.92, 29.49], [0.98, 2.81, 29.41], [4.1, 7.03, 28.46], [1.81, 7.23, 28.66], [1.04, 9.37, 28.11], [5.07, 9.14, 28.83], [1.91, 3.91, 27.65], [4.09, 3.34, 27.35], [4.9, 5.49, 26.87], [1.55, 6.12, 26.77], [4.37, 8.87, 26.82], [3.08, 0.4, 26.05], [0.09, 1.9, 25.46], [2.37, 2.56, 25.82]], "relaxed_positions_A": [[1.54, 2.4, 7.38], [1.54, 0.69, 7.31], [3.07, 9.98, 7.92], [3.07, 5.07, 8.23], [3.07, 8.19, 8.16], [3.07, 3.26, 7.93], [1.54, 7.62, 8.9], [1.54, 5.69, 8.97], [0.0, 2.47, 9.88], [6.15, 0.63, 9.84], [1.54, 0.0, 10.71], [1.54, 5.05, 10.77], [1.54, 8.18, 10.75], [1.54, 3.17, 10.7], [3.07, 7.58, 11.61], [3.07, 5.66, 11.62], [1.54, 2.52, 12.51], [1.54, 0.62, 12.51], [3.07, 0.0, 13.39], [3.07, 5.03, 13.39], [3.07, 8.18, 13.39], [3.07, 3.15, 13.39], [1.54, 7.55, 14.28], [1.54, 5.66, 14.28], [0.0, 2.52, 15.17], [0.0, 0.62, 15.17], [1.54, 0.0, 16.06], [1.54, 5.03, 16.06], [1.54, 8.18, 16.06], [1.54, 3.15, 16.06], [3.07, 7.55, 16.94], [3.07, 5.66, 16.94], [1.54, 2.52, 17.83], [1.54, 0.62, 17.83], [3.07, 0.0, 18.72], [3.07, 5.03, 18.72], [3.07, 8.18, 18.72], [3.07, 3.15, 18.72], [1.54, 7.55, 19.6], [1.54, 5.66, 19.6], [6.14, 2.52, 20.49], [0.0, 0.63, 20.49], [1.54, -0.0, 21.35], [1.54, 5.04, 21.41], [1.53, 8.17, 21.38], [1.53, 3.16, 21.36], [3.08, 7.52, 22.24], [3.09, 5.65, 22.3], [1.58, 2.55, 23.13], [1.57, 0.65, 23.11], [0.02, 0.14, 23.98], [0.0, 4.99, 24.16], [0.01, 8.31, 24.13], [6.14, 3.06, 24.03], [1.55, 7.5, 24.8], [1.53, 5.71, 24.86], [4.61, 2.4, 7.38], [4.61, 0.69, 7.31], [6.15, 9.98, 7.92], [6.15, 5.07, 8.23], [6.15, 8.19, 8.16], [6.15, 3.26, 7.93], [4.61, 7.62, 8.9], [4.61, 5.69, 8.97], [3.07, 2.47, 9.88], [3.07, 0.63, 9.84], [4.61, 0.0, 10.71], [4.61, 5.05, 10.77], [4.61, 8.18, 10.75], [4.61, 3.17, 10.7], [6.15, 7.58, 11.61], [6.15, 5.66, 11.62], [4.61, 2.52, 12.51], [4.61, 0.62, 12.51], [6.15, 0.0, 13.39], [6.15, 5.03, 13.39], [6.15, 8.18, 13.39], [6.15, 3.15, 13.39], [4.61, 7.55, 14.28], [4.61, 5.66, 14.28], [3.07, 2.52, 15.17], [3.07, 0.62, 15.17], [4.61, 0.0, 16.06], [4.61, 5.03, 16.06], [4.61, 8.18, 16.06], [4.61, 3.15, 16.06], [6.15, 7.55, 16.94], [6.15, 5.66, 16.94], [4.61, 2.52, 17.83], [4.61, 0.62, 17.83], [6.15, 0.0, 18.72], [6.15, 5.03, 18.72], [6.15, 8.18, 18.72], [6.15, 3.15, 18.72], [4.61, 7.55, 19.6], [4.61, 5.66, 19.6], [3.07, 2.53, 20.49], [3.08, 0.63, 20.48], [4.61, 0.01, 21.36], [4.61, 5.03, 21.4], [4.62, 8.18, 21.39], [4.61, 3.15, 21.38], [-0.0, 7.56, 22.3], [6.13, 5.64, 22.34], [4.54, 2.53, 23.17], [4.6, 0.64, 23.12], [3.08, 10.04, 23.98], [3.07, 5.0, 24.14], [3.07, 8.18, 23.98], [3.05, 3.17, 24.04], [4.58, 7.63, 24.95], [4.63, 5.72, 25.03], [3.85, 8.15, 48.08], [1.75, 7.82, 48.73], [4.85, 0.06, 48.35], [0.79, 9.59, 47.8], [3.83, 4.43, 46.95], [1.75, 4.41, 47.63], [1.01, 6.44, 47.18], [4.88, 6.35, 47.3], [1.84, 0.89, 46.42], [4.09, 0.76, 46.4], [4.94, 2.82, 45.99], [1.06, 2.99, 46.0], [4.03, 7.24, 45.33], [1.74, 7.22, 45.19], [4.84, 9.35, 44.87], [0.99, 9.39, 44.9], [4.07, 3.64, 44.0], [1.79, 3.66, 43.97], [4.82, 5.8, 43.69], [0.94, 5.76, 43.62], [4.04, 0.06, 42.88], [1.77, 0.08, 42.83], [1.0, 2.19, 42.47], [4.9, 2.13, 42.46], [1.82, 6.58, 41.69], [4.07, 6.52, 41.69], [4.84, 8.63, 41.33], [0.96, 8.66, 41.28], [4.02, 2.95, 40.53], [1.74, 2.91, 40.46], [4.85, 5.06, 40.17], [0.98, 5.07, 40.16], [4.06, 9.36, 39.28], [1.77, 9.38, 39.27], [4.82, 1.46, 38.98], [0.94, 1.43, 38.9], [4.04, 5.78, 38.16], [1.77, 5.8, 38.11], [1.0, 7.91, 37.75], [4.9, 7.86, 37.74], [1.82, 2.24, 36.97], [4.07, 2.19, 36.98], [4.84, 4.3, 36.61], [0.96, 4.32, 36.57], [4.02, 8.68, 35.81], [1.74, 8.64, 35.75], [4.85, 0.73, 35.45], [0.98, 0.73, 35.44], [4.06, 5.02, 34.56], [1.77, 5.04, 34.55], [4.82, 7.19, 34.26], [0.94, 7.15, 34.19], [4.04, 1.45, 33.44], [1.77, 1.47, 33.39], [1.0, 3.58, 33.03], [4.9, 3.53, 33.03], [1.82, 7.97, 32.26], [4.07, 7.91, 32.26], [4.84, 10.02, 31.9], [0.96, 10.05, 31.85], [4.02, 4.33, 31.1], [1.75, 4.29, 31.03], [4.85, 6.39, 30.7], [0.99, 6.45, 30.71], [4.0, 0.84, 29.93], [1.75, 0.72, 29.8], [4.85, 2.91, 29.52], [0.97, 2.85, 29.42], [4.12, 7.07, 28.58], [1.8, 7.25, 28.69], [1.02, 9.38, 28.13], [5.04, 9.18, 28.87], [1.95, 3.92, 27.67], [4.14, 3.35, 27.37], [4.9, 5.55, 26.89], [1.52, 6.12, 26.79], [4.38, 8.83, 26.86], [3.13, 0.37, 26.06], [0.1, 1.91, 25.49], [2.35, 2.51, 25.87]], "largest_force_eV_per_A": 0.016}, "notes_on_the_results": {"warnings": ["Alone, the slab of SiC has states deep in its gap, as a face that isn't fully reconstructed does. Its bare levels, the dipole and the work may therefore be far from a real surface's, and so may the line-up where the crystals hardly bond.", "The joined cell has next to no gap in r²SCAN, so the offsets depend on how the states there are filled.", "The joined cell has rearranged, moving an atom of S in Cu₃AsS₄ by 1.5 Å, and another search could end elsewhere.", "The crystals have begun to react or mix, and the values include that. These atoms have lost at least half of their shortest bonds to their own crystal, and are bonded to the other: 1 S of Cu₃AsS₄ (from Cu to C)."]}, "run_times": ["structure search with the learned potential PET-MAD and D3 (192 atoms): 531 s on 16 vCPUs (AMD EPYC).", "r²SCAN+rVV10 potentials and edges of a bulk crystal in our DFT code, 2 runs (8 to 16 atoms): 9 s each on 16 vCPUs (AMD EPYC).", "HSE06 band edges of a bulk crystal in our DFT code, 2 runs (8 to 16 atoms): 6 to 26 s each on 16 vCPUs (AMD EPYC, Intel Xeon).", "r²SCAN+rVV10 relaxation of a slab in our DFT code, 3 runs (80 to 192 atoms): 129 to 1,074 s each on 16 vCPUs (AMD EPYC, Intel Xeon).", "r²SCAN+rVV10 single point of a slab in our DFT code, 3 runs (80 to 192 atoms): 22 to 386 s each on 16 vCPUs (AMD EPYC, Intel Xeon)."]}